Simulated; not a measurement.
{"formula": "Gd5O4(TeO3)2Cl3", "space_group": "C2/m", "property": "band gap", "method": {"name": "HSE06, without phonons or spin–orbit coupling, but for the values that name the coupling", "program": "dft", "known_error": "In our tests on crystals other than halides to which it gave 4 to 6 eV, HSE06 missed 14 measured band gaps by 0.4 eV on average, nearly always too narrow, and 28 edges of absorption by as much, either way."}, "notes": ["Whether the gap is direct is judged in the zone of the magnetic cell, which is twice as large as the crystal's primitive cell and folds its bands.", "That is with the moments along c, and is only an estimate, since a magnet's band edges may be other states in the two methods.", "The remaining notes are on the crystal's structure and ground state.", "r²SCAN can choose the wrong magnetic order, or give one to a crystal that really has none."], "caution": "The crystal's structure or ground state is in some doubt; see the notes after the results.", "structure": {"cell": {"a": 12.369, "b": 5.574, "c": 10.068, "beta": 89.74}, "sites": [["Gd", "2a", 0, 0, 0], ["Gd", "4i", 0.2897, 0, 0.1023], ["Gd", "4i", 0.4018, 0, 0.7732], ["Te", "4i", 0.0883, 0, 0.6713], ["Cl", "2d", 0, 0.5, 0.5], ["Cl", "4i", 0.1623, 0, 0.3451], ["O", "4i", 0.2322, 0, 0.7132], ["O", "8j", 0.0555, 0.2436, 0.798], ["O", "8j", 0.1448, 0.2535, 0.0573]], "relaxed_in": "r²SCAN", "starting_structure": "a guess, made by putting other elements into another crystal's structure, and relaxing or resizing it with learned potentials"}, "values": {"band_gap_eV": 4.83, "gap_type": "indirect", "least_direct_gap_eV": 4.98, "band_gap_with_spin_orbit_eV": 4.79}, "ground_state": {"method": "r²SCAN", "program": "dft", "energy_above_hull_meV_per_atom": 0, "band_gap_eV": 3.79, "band_gap_with_spin_orbit_eV": 3.75, "magnetic_order": "antiferromagnetic", "kind_of_order_is_decided_in_this_method": false}, "notes_on_the_results": {"notes": ["The gap with spin–orbit coupling is HSE06's, less the 0.04 eV that the coupling takes from the gap in r²SCAN on this structure.", "The remaining notes are on the crystal's structure and ground state.", "The magnetic order is undecided, since the lowest states are too close to rank with confidence."]}, "run_times": {"this_property": ["HSE06 single point with band energies (40 atoms, 12 k-points, bands at 6 k-points, spin-polarised): 96 s on 32 vCPUs (Intel Xeon)."]}}